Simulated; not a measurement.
{"formula": "Ti2Pt9Ge", "space_group": "P4/mmm", "property": "orbital make-up of the electronic states", "method": {"name": "r²SCAN, with Löwdin's projections of the states", "program": "our DFT code", "known_error": "In our tests on 61 crystals, our DFT code and VASP agreed within 0.05 eV on a centre and 1 point on a share nine times in ten, but another choice of orbitals often changes a share by 10 to 60% of itself, and typically moves a centre by 0.1 eV, or by 0.3 for an early metal's d and 0.7 for a metal's p."}, "notes": ["Our DFT code projects the states on free atoms' orbitals, made orthogonal by Löwdin's method, and our own script averages over energy, so counts and shares are approximate.", "A shell's centre is the mean energy of the middle 80% of its filled states, over all its element's atoms, and its marks are the means around their 10% and 90% points. Its count includes its share of the bonds, so a formally empty shell has one too.", "Energies are from the Fermi level, and states are counted down to −12 eV, or −17 for Ti 3d, Ge 4s and Ge 4p. A shell may have gaps between its marks, so its centre is a mean and needn't be a level. Weight in a distant band can pull a mark far out, and the centre too.", "Densities of states are of both spins, and are converged to about 5%, except beside narrow peaks and in dips. Those at the Fermi level are averaged over about 0.1 eV, so beside a steep edge they take in its tail.", "The rest of the states lies in shells that aren't named, such as most elements' outer s, or in no orbital, as between the atoms. Most metals' empty p shells aren't projected on, so their neighbours' counts and shares take in part of that weight.", "These states are calculated without spin–orbit coupling, which would split Pt 5d."], "structure": {"cell": {"a": 3.92, "c": 11.813}, "sites": [["Ti", "2g", 0, 0, 0.3332], ["Pt", "1c", 0.5, 0.5, 0], ["Pt", "2e", 0, 0.5, 0.5], ["Pt", "2h", 0.5, 0.5, 0.3348], ["Pt", "4i", 0, 0.5, 0.1717], ["Ge", "1a", 0, 0, 0]], "relaxed_in": "r²SCAN", "starting_structure": "a guess, made by putting other elements into a known structure and scaling its cell"}, "values": {"filled_shells": {"Ti 3d": {"electrons_per_atom": 2.7, "centre_eV": -3.52, "lower_mark_eV": -6.5, "upper_mark_eV": -1.2}, "Pt 5d": {"electrons_per_atom": 9.0, "centre_eV": -4.0, "lower_mark_eV": -6.4, "upper_mark_eV": -1.5}, "Ge 4s": {"electrons_per_atom": 1.6, "centre_eV": -9.4, "lower_mark_eV": -11.8, "upper_mark_eV": -2.2}, "Ge 4p": {"electrons_per_atom": 2.6, "centre_eV": -5.53, "lower_mark_eV": -8.0, "upper_mark_eV": -1.8}}, "states_at_the_fermi_level_per_eV_per_atom": 0.3, "mean_states_per_eV_per_atom_in_ranges_from_the_fermi_level": {"−1.5 to 0 eV": 0.53, "−0.3 to 0 eV": 0.33, "0 to 0.3 eV": 0.39, "0 to 1.5 eV": 1.08}, "shares_at_the_fermi_level_percent": {"Pt 5d": 82, "Ti 3d": 8, "Ge 4p": 7, "the rest": 3}, "states_at_the_fermi_level_per_eV_per_atom_of_its_element": {"Ti 3d": 0.15, "Pt 5d": 0.32, "Ge 4s": 0.009, "Ge 4p": 0.25}}, "ground_state": {"method": "r²SCAN", "program": "our DFT code", "energy_above_hull_meV_per_atom": 44, "magnetic_order": "none"}, "notes_on_the_results": {"notes": ["Within 1.5 eV of the Fermi level the density of states, per eV and atom and averaged over about 0.1 eV, is highest (1.63) at +0.90 eV. It stays above half of that from +0.33 to +1.38 eV. Within 1.5 eV of the Fermi level it is lowest (0.28) at +0.05 eV."]}, "run_times": {"this_property": ["Our DFT code, r²SCAN single point with density of states (12 atoms, 243 k-points, 1,734-point k-mesh for the density of states): 41 s on 16 vCPUs (Intel Xeon)."]}}